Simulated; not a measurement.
{"material": "F-43m AlP(100) on C2/c Bi₂Ti₄O₁₁(100)", "family": "junctions of semiconductors and insulators", "design": {"substrate": "Bi2Ti4O11", "film": "AlP", "fit": 1}, "method": "One abrupt interface between two stoichiometric slabs in vacuum, at 0 K, with the film strained to the substrate. Indices are on the axes of each space group's standard setting. Each crystal was relaxed beforehand in r²SCAN+rVV10 in VASP. The learned potential PET-MAD ranked its faces and endings, and with D3 chose the arrangement, and but for magnetic metals and some other magnets set the film's thinning and inner displacements and each slab's far face, which DFT holds as they are. r²SCAN+rVV10 in our DFT code (PAW, 480 eV, dipole correction) relaxed up to 6 Å on each side of the interface, and the same atoms of each slab alone, for up to three pairs of endings. The values are those of the pair with the highest work of separation less the cost of its two cuts, which is the potential's less what the bare slabs gain in DFT. Band edges are those of the unstrained bulk crystals in HSE06, plus any spin–orbit shift from r²SCAN in VASP, lined up by the atoms' potentials in each slab's middle, and followed to the interface along any field there.", "check_against_measurements": {"summary": "The valence offsets were compared with published measurements on 103 pairs, whatever face was measured, and the conduction offsets on 40, many of them derived from measured gaps. They were 0.91 and 0.93 eV off (root mean square). Half of the valence offsets were within 0.38 eV, but 19 missed by over 1 eV, and the worst by 3.9 eV. Sorted afterwards, those with a face that is said to be made neutral by a partly filled plane, or with a warning of a field, did no better than predicting no change, and those with a gap of over 6 eV were about 1.2 eV off. The work and the dipole are unchecked. About a fifth of the library was added after this comparison: most of its magnets, ordered alloys and semimetals, every crystal of over 24 atoms, and those with Pr, Nd or a noble gas.", "properties": {"valence offset": {"bar": "missed, with a mean error in a change of 0.92 eV, against a bar of 0.35 and 1.76 for predicting no change", "least_change_taken_as_resolved": "0.95 eV"}, "conduction offset": {"bar": "missed, with a mean error in a change of 0.70 eV, against a bar of 0.35 and 1.42 for predicting no change", "least_change_taken_as_resolved": "0.95 eV"}}}, "known_limit": "Our DFT code often warns that a k-mesh, which is shifted off Γ, lacks the crystal's symmetry. For 107 bulk crystals with that warning, the HSE06 gaps were within 0.1 eV of VASP's. Its effect on the slabs is untested.", "warnings": ["Only those faces of Bi₂Ti₄O₁₁ that have small cells were tried, so it may have one of lower energy.", "Nothing tests how far the two crystals would react in time, or whether this interface could be grown. Other faces, endings or oxygen contents can give very different values."], "caution": "Some of these results are doubtful; see the notes after them.", "substrate": {"formula": "Bi2Ti4O11", "space_group": "C2/c", "lattice_lengths_A": [14.6, 3.801, 14.941], "face": "(100)", "cells_in_the_ending": 1, "outer_planes_before_relaxing": "BiO, O at 0.8 Å, O at 1.3 Å, BiO at 2.1 Å (the cut goes through a plane of Bi₂O₂, and leaves it partly filled, with BiO)", "on_the_relaxed_bare_face": "each element's outermost atom lies at a depth of 0.0 Å for O, 0.1 Å for Bi and 2.5 Å for Ti", "hse06_gap_eV": 3.56, "r2scan_rvv10_gap_without_spin_orbit_coupling_eV": 2.52, "spin_orbit_coupling_included": true, "bare_ionisation_energy_eV": 7.04, "bare_electron_affinity_eV": 3.48}, "film": {"formula": "AlP", "space_group": "F-43m", "lattice_lengths_A": [5.464, 5.464, 5.464], "face": "(100)", "cells_in_the_ending": 2, "outer_planes_before_relaxing": "Al, P₂ at 1.4 Å, Al₂ at 2.7 Å", "on_the_relaxed_bare_face": "each element's outermost atom lies at a depth of 0.0 Å for Al and 0.1 Å for P", "note": "The lattice lengths are the unstrained crystal's, and the bare levels the strained film's.", "hse06_gap_eV": 2.27, "r2scan_rvv10_gap_without_spin_orbit_coupling_eV": 1.86, "spin_orbit_coupling_included": false, "bare_ionisation_energy_eV": 5.81, "bare_electron_affinity_eV": 3.54}, "fit": "8 cells of AlP(100) on 2 of Bi₂Ti₄O₁₁(100), with [011] along [010], in 113.6 Å² and 316 atoms; the film is strained by −1.6% and −3.3% in the plane and +2.3% along its normal", "values": {"valence_offset_eV": 2.09, "conduction_offset_eV": 0.8, "work_of_separation_J_per_m2": 1.44, "shortest_distance_across_A": 1.74, "interface_dipole_eV": 0.86, "alignment": "staggered (type II), with the lower conduction edge in Bi₂Ti₄O₁₁ and the higher valence edge in AlP"}, "standard_errors": {}, "definitions": {"valence_offset_eV": "The film's valence edge less the substrate's.", "conduction_offset_eV": "The film's conduction edge less the substrate's.", "work_of_separation_J_per_m2": "The energy to part the interface into two relaxed slabs, with the film still strained.", "shortest_distance_across_A": "The shortest distance between an atom of the substrate and one of the film.", "interface_dipole_eV": "How far joining raises the film's levels against the substrate's, from where a common vacuum level puts them."}, "search": ["the learned potential PET-MAD, with D3's dispersion, relaxed 32 placings of 2 pairs of endings, and has a work of separation of 0.94 J/m² for this one", "Bi₂Ti₄O₁₁ ends, before relaxing and in one cell of its face, in BiO, O at 0.8 Å, O at 1.3 Å, BiO at 2.1 Å (the cut goes through a plane of Bi₂O₂, and leaves it partly filled, with BiO)", "AlP(100) is made neutral by a partly filled outer plane, and ends, before relaxing and in 2 cells of its face, in Al, P₂ at 1.4 Å, Al₂ at 2.7 Å"], "other_endings": ["in the same DFT with AlP ending in P, Al₂ at 1.4 Å, P₂ at 2.7 Å, which ranks 1.06 J/m² behind: valence offset +0.77 eV, conduction offset −0.52 eV, dipole +1.06 eV and work of separation 0.67 J/m², with a bare ionisation energy of 7.33 eV for AlP and P–O nearest across (its joined cell's furthest atom, of P, moved 2.35 Å; less sure, for states deep in a bare slab's gap and a rearranged joined cell)"], "bonding": "shortest distance across 1.74 Å (Al–O, the film's atom first); contacts within 1.17 times their covalent radii and 0.7 Å of both atoms' shortest: Al–O 4.4 per nm² at 1.74–1.83 Å, P–Bi 3.5 per nm² at 2.59–2.64 Å", "structure": {"cell_A": [[7.603, 0.0, 0.0], [0.0, 14.941, 0.0], [0.0, 0.0, 56.0]], "symbols": "Bi O O O O Bi Ti Ti O O O O Ti Ti O O O O O O Ti Ti O O O O Ti Ti Bi Bi O O O O O O O O Bi Bi Ti Ti O O O O Ti Ti O O O O O O Ti Ti O O O O Ti Ti Bi Bi O O O O O O O O Bi Bi Ti Ti O O O O Ti Ti O O O O O O Ti Ti O O O O Ti Ti Bi O O O O Bi Bi O O O O Bi Ti Ti O O O O Ti Ti O O O O O O Ti Ti O O O O Ti Ti Bi Bi O O O O O O O O Bi Bi Ti Ti O O O O Ti Ti O O O O O O Ti Ti O O O O Ti Ti Bi Bi O O O O O O O O Bi Bi Ti Ti O O O O Ti Ti O O O O O O Ti Ti O O O O Ti Ti Bi O O O O Bi Al P P Al Al P P Al Al P P Al Al P P Al Al P P Al Al P P Al Al P P Al Al P P Al Al P P Al Al P P Al Al P P Al Al P P Al Al P P Al Al P P Al Al P P Al Al P P Al Al P P Al Al P P Al Al P P Al Al P P Al Al P P Al Al P P Al Al P P Al Al P P Al Al P P Al Al P P Al Al P P Al Al P P Al", "substrate_atoms": 204, "positions_from_the_learned_potential_A": [[2.53, 13.51, 6.77], [0.9, 12.09, 6.65], [0.99, 0.03, 7.45], [2.89, 9.57, 7.88], [2.82, 12.54, 8.63], [0.7, 11.03, 8.47], [2.82, 8.24, 9.14], [0.94, 0.49, 9.21], [2.86, 0.28, 9.37], [0.94, 7.75, 9.06], [2.84, 6.33, 9.96], [0.95, 13.8, 10.2], [2.84, 13.6, 10.53], [0.95, 6.22, 10.48], [2.84, 9.29, 10.56], [0.96, 2.05, 10.22], [2.93, 11.91, 11.26], [0.91, 4.56, 11.24], [0.94, 7.16, 11.97], [2.85, 14.48, 12.09], [0.95, 2.81, 11.84], [2.84, 10.31, 12.09], [0.96, 10.12, 12.44], [2.85, 2.56, 12.27], [0.94, 1.19, 13.27], [2.86, 8.66, 13.27], [0.98, 8.39, 13.38], [2.82, 0.92, 13.38], [0.69, 12.9, 13.84], [3.11, 5.43, 13.84], [0.98, 3.97, 13.93], [2.82, 11.44, 13.93], [0.9, 6.82, 14.61], [2.9, 14.29, 14.61], [1.0, 9.3, 15.18], [2.8, 1.83, 15.18], [0.92, 12.15, 15.86], [2.88, 4.68, 15.86], [1.21, 3.22, 15.95], [2.6, 10.69, 15.95], [0.92, 7.73, 16.4], [2.88, 0.26, 16.4], [0.96, 14.93, 16.51], [2.84, 7.46, 16.51], [0.94, 6.0, 17.38], [2.86, 13.47, 17.38], [0.95, 13.27, 17.75], [2.85, 5.8, 17.75], [0.95, 9.02, 17.76], [2.85, 1.55, 17.76], [1.04, 11.6, 18.54], [2.76, 4.13, 18.54], [2.85, 6.71, 19.31], [0.95, 14.18, 19.31], [2.85, 2.46, 19.33], [0.95, 9.93, 19.33], [2.86, 9.73, 19.69], [0.94, 2.26, 19.69], [2.84, 0.79, 20.56], [0.96, 8.26, 20.56], [2.88, 7.99, 20.67], [0.92, 0.52, 20.67], [2.6, 12.51, 21.13], [1.21, 5.04, 21.13], [2.88, 3.58, 21.22], [0.92, 11.05, 21.22], [2.8, 6.43, 21.9], [1.0, 13.9, 21.9], [2.9, 8.91, 22.47], [0.9, 1.44, 22.47], [2.82, 11.75, 23.15], [0.98, 4.28, 23.15], [3.11, 2.83, 23.24], [0.69, 10.3, 23.24], [2.82, 7.34, 23.69], [0.98, 14.81, 23.69], [2.85, 14.48, 23.84], [0.94, 7.07, 23.79], [2.86, 5.66, 24.7], [0.94, 13.09, 24.75], [2.84, 12.84, 25.07], [0.96, 5.41, 24.95], [2.86, 8.59, 25.1], [1.08, 1.17, 25.04], [2.92, 11.19, 25.85], [1.0, 3.76, 25.72], [0.94, 6.36, 26.56], [2.84, 13.72, 26.75], [0.92, 2.11, 26.53], [2.85, 9.5, 26.59], [0.98, 9.41, 27.11], [2.8, 1.99, 27.11], [0.94, 0.53, 27.85], [2.87, 8.01, 27.97], [0.99, 7.46, 27.96], [2.84, 0.11, 27.88], [2.49, 4.5, 28.33], [0.6, 3.36, 28.3], [1.21, 6.13, 29.2], [2.84, 14.83, 29.82], [2.74, 3.26, 29.98], [0.82, 1.51, 30.1], [6.33, 13.51, 6.77], [4.7, 12.09, 6.65], [4.79, 0.03, 7.45], [6.69, 9.57, 7.88], [6.62, 12.54, 8.63], [4.5, 11.03, 8.47], [6.62, 8.24, 9.14], [4.74, 0.49, 9.21], [6.66, 0.28, 9.37], [4.74, 7.75, 9.06], [6.64, 6.33, 9.96], [4.75, 13.8, 10.2], [6.65, 13.6, 10.53], [4.75, 6.22, 10.48], [6.65, 9.29, 10.56], [4.76, 2.05, 10.22], [6.73, 11.91, 11.26], [4.71, 4.56, 11.24], [4.74, 7.16, 11.97], [6.65, 14.48, 12.09], [4.75, 2.81, 11.84], [6.64, 10.31, 12.09], [4.76, 10.12, 12.44], [6.65, 2.56, 12.27], [4.74, 1.19, 13.27], [6.67, 8.66, 13.27], [4.78, 8.39, 13.38], [6.62, 0.92, 13.38], [4.5, 12.9, 13.84], [6.91, 5.43, 13.84], [4.78, 3.97, 13.93], [6.62, 11.44, 13.93], [4.7, 6.82, 14.61], [6.7, 14.29, 14.61], [4.8, 9.3, 15.18], [6.6, 1.83, 15.18], [4.72, 12.15, 15.86], [6.68, 4.68, 15.86], [5.01, 3.22, 15.95], [6.4, 10.69, 15.95], [4.72, 7.73, 16.4], [6.68, 0.26, 16.4], [4.76, 14.93, 16.51], [6.64, 7.46, 16.51], [4.74, 6.0, 17.38], [6.66, 13.47, 17.38], [4.75, 13.27, 17.75], [6.65, 5.8, 17.75], [4.75, 9.02, 17.76], [6.65, 1.55, 17.76], [4.84, 11.6, 18.54], [6.56, 4.13, 18.54], [6.65, 6.71, 19.31], [4.75, 14.18, 19.31], [6.65, 2.46, 19.33], [4.75, 9.93, 19.33], [6.66, 9.73, 19.69], [4.74, 2.26, 19.69], [6.64, 0.79, 20.56], [4.76, 8.26, 20.56], [6.68, 7.99, 20.67], [4.72, 0.52, 20.67], [6.4, 12.51, 21.13], [5.01, 5.04, 21.13], [6.68, 3.58, 21.22], [4.72, 11.05, 21.22], [6.6, 6.43, 21.9], [4.8, 13.9, 21.9], [6.7, 8.91, 22.47], [4.7, 1.44, 22.47], [6.62, 11.75, 23.15], [4.78, 4.28, 23.15], [6.91, 2.83, 23.24], [4.5, 10.3, 23.24], [6.62, 7.34, 23.69], [4.78, 14.81, 23.69], [6.65, 14.58, 23.94], [4.75, 7.09, 23.85], [6.64, 5.6, 24.69], [4.75, 13.08, 24.73], [6.63, 12.84, 25.15], [4.76, 5.44, 25.04], [6.7, 8.53, 25.13], [4.57, 1.15, 25.06], [6.69, 11.13, 25.82], [4.58, 3.75, 25.64], [4.81, 6.26, 26.76], [6.61, 13.61, 26.82], [4.7, 2.16, 26.54], [6.71, 9.48, 26.61], [4.8, 9.37, 27.13], [6.62, 1.77, 26.72], [4.69, 0.57, 27.85], [6.72, 7.96, 28.05], [4.77, 7.59, 27.98], [6.58, 0.18, 27.78], [6.58, 4.76, 28.67], [4.98, 3.4, 28.21], [4.7, 6.76, 29.64], [6.62, 0.44, 29.6], [6.48, 3.5, 30.47], [4.62, 2.18, 30.07], [5.82, 12.79, 49.35], [7.45, 9.06, 49.34], [0.4, 12.8, 49.34], [3.93, 10.93, 47.88], [0.13, 10.93, 47.88], [2.03, 10.91, 46.47], [5.83, 10.94, 46.47], [2.03, 9.06, 45.05], [5.83, 9.06, 45.08], [0.13, 9.06, 43.69], [0.13, 12.79, 43.69], [0.13, 7.19, 42.27], [0.13, 10.92, 42.27], [2.03, 10.92, 40.89], [5.83, 10.92, 40.89], [5.83, 12.79, 39.48], [5.83, 9.06, 39.48], [0.13, 9.06, 38.09], [0.13, 12.79, 38.09], [0.17, 7.19, 36.67], [0.13, 10.91, 36.63], [2.04, 10.87, 35.21], [5.86, 10.92, 35.18], [2.12, 8.96, 33.74], [5.86, 9.0, 33.74], [0.19, 8.83, 32.32], [0.17, 13.21, 32.42], [0.23, 11.01, 32.38], [5.82, 5.32, 49.35], [7.45, 1.59, 49.34], [0.4, 5.32, 49.34], [3.93, 3.46, 47.88], [0.13, 3.46, 47.88], [2.03, 3.44, 46.47], [5.83, 3.47, 46.47], [2.03, 1.59, 45.05], [5.83, 1.59, 45.08], [0.13, 1.59, 43.69], [0.13, 5.32, 43.69], [0.13, 14.66, 42.27], [0.13, 3.45, 42.27], [2.03, 3.45, 40.89], [5.83, 3.45, 40.89], [5.83, 5.32, 39.48], [5.83, 1.59, 39.48], [0.13, 1.59, 38.09], [0.13, 5.32, 38.09], [0.1, 14.65, 36.7], [0.1, 3.46, 36.69], [2.02, 3.51, 35.35], [5.8, 3.47, 35.32], [1.94, 1.62, 34.04], [5.66, 1.52, 34.0], [0.02, 1.59, 32.71], [0.16, 5.77, 32.6], [7.17, 3.74, 32.07], [2.02, 1.59, 49.35], [3.65, 12.8, 49.34], [4.2, 1.59, 49.34], [0.13, 14.66, 47.88], [3.93, 14.66, 47.88], [5.83, 14.64, 46.47], [2.03, 14.68, 46.47], [5.83, 12.8, 45.05], [2.03, 12.8, 45.08], [3.93, 12.79, 43.69], [3.93, 1.59, 43.69], [3.93, 10.92, 42.27], [3.93, 14.66, 42.27], [5.83, 14.66, 40.89], [2.03, 14.66, 40.89], [2.03, 1.59, 39.48], [2.03, 12.79, 39.48], [3.93, 12.79, 38.09], [3.93, 1.59, 38.09], [3.95, 10.92, 36.62], [3.9, 14.65, 36.71], [5.79, 14.6, 35.35], [2.01, 14.64, 35.35], [5.79, 12.85, 33.77], [2.07, 12.82, 33.85], [3.89, 12.42, 32.38], [3.77, 1.46, 32.6], [3.43, 14.4, 31.44], [2.02, 9.06, 49.35], [3.65, 5.32, 49.34], [4.2, 9.06, 49.34], [0.13, 7.19, 47.88], [3.93, 7.19, 47.88], [5.83, 7.17, 46.47], [2.03, 7.21, 46.47], [5.83, 5.33, 45.05], [2.03, 5.32, 45.08], [3.93, 5.32, 43.69], [3.93, 9.06, 43.69], [3.93, 3.45, 42.27], [3.93, 7.19, 42.27], [5.83, 7.19, 40.89], [2.03, 7.19, 40.89], [2.03, 9.06, 39.48], [2.03, 5.32, 39.48], [3.93, 5.32, 38.09], [3.93, 9.06, 38.09], [3.92, 3.46, 36.7], [3.94, 7.2, 36.69], [5.85, 7.27, 35.36], [2.08, 7.19, 35.3], [5.84, 5.43, 33.96], [2.1, 5.34, 33.85], [4.03, 5.04, 32.5], [4.0, 9.04, 32.29], [4.26, 6.97, 31.32]], "relaxed_positions_A": [[2.53, 13.51, 6.77], [0.9, 12.09, 6.65], [0.99, 0.03, 7.45], [2.89, 9.57, 7.88], [2.82, 12.54, 8.63], [0.7, 11.03, 8.47], [2.82, 8.24, 9.14], [0.94, 0.49, 9.21], [2.86, 0.28, 9.37], [0.94, 7.75, 9.06], [2.84, 6.33, 9.96], [0.95, 13.8, 10.2], [2.84, 13.6, 10.53], [0.95, 6.22, 10.48], [2.84, 9.29, 10.56], [0.96, 2.05, 10.22], [2.93, 11.91, 11.26], [0.91, 4.56, 11.24], [0.94, 7.16, 11.97], [2.85, 14.48, 12.09], [0.95, 2.81, 11.84], [2.84, 10.31, 12.09], [0.96, 10.12, 12.44], [2.85, 2.56, 12.27], [0.94, 1.19, 13.27], [2.86, 8.66, 13.27], [0.98, 8.39, 13.38], [2.82, 0.92, 13.38], [0.69, 12.9, 13.84], [3.11, 5.43, 13.84], [0.98, 3.97, 13.93], [2.82, 11.44, 13.93], [0.9, 6.82, 14.61], [2.9, 14.29, 14.61], [1.0, 9.3, 15.18], [2.8, 1.83, 15.18], [0.92, 12.15, 15.86], [2.88, 4.68, 15.86], [1.21, 3.22, 15.95], [2.6, 10.69, 15.95], [0.92, 7.73, 16.4], [2.88, 0.26, 16.4], [0.96, 14.93, 16.51], [2.84, 7.46, 16.51], [0.94, 6.0, 17.38], [2.86, 13.47, 17.38], [0.95, 13.27, 17.75], [2.85, 5.8, 17.75], [0.95, 9.02, 17.76], [2.85, 1.55, 17.76], [1.04, 11.6, 18.54], [2.76, 4.13, 18.54], [2.85, 6.71, 19.31], [0.95, 14.18, 19.31], [2.85, 2.46, 19.33], [0.95, 9.93, 19.33], [2.86, 9.73, 19.69], [0.94, 2.26, 19.69], [2.84, 0.79, 20.56], [0.96, 8.26, 20.56], [2.88, 7.99, 20.67], [0.92, 0.52, 20.67], [2.6, 12.51, 21.13], [1.21, 5.04, 21.13], [2.88, 3.58, 21.22], [0.92, 11.05, 21.22], [2.8, 6.43, 21.9], [1.0, 13.9, 21.9], [2.9, 8.91, 22.47], [0.9, 1.44, 22.47], [2.82, 11.75, 23.15], [0.98, 4.28, 23.15], [3.11, 2.83, 23.24], [0.69, 10.3, 23.24], [2.82, 7.34, 23.69], [0.98, 14.81, 23.69], [2.83, 14.46, 23.81], [0.93, 7.07, 23.77], [2.83, 5.64, 24.66], [0.92, 13.06, 24.72], [2.81, 12.9, 25.14], [0.93, 5.34, 24.95], [2.81, 8.6, 25.08], [1.01, 1.08, 25.1], [2.89, 11.19, 25.84], [0.89, 3.65, 25.57], [0.97, 6.28, 26.57], [2.69, 13.75, 26.75], [0.8, 2.07, 26.61], [2.8, 9.53, 26.57], [0.93, 9.42, 27.08], [2.69, 1.95, 27.17], [0.78, 0.51, 28.09], [2.81, 8.04, 27.94], [0.93, 7.48, 27.9], [2.73, 0.14, 27.95], [2.28, 4.55, 28.5], [0.52, 3.47, 28.06], [1.09, 6.23, 29.2], [3.07, 14.69, 29.73], [1.97, 3.62, 30.38], [0.59, -0.19, 30.7], [6.33, 13.51, 6.77], [4.7, 12.09, 6.65], [4.79, 0.03, 7.45], [6.69, 9.57, 7.88], [6.62, 12.54, 8.63], [4.5, 11.03, 8.47], [6.62, 8.24, 9.14], [4.74, 0.49, 9.21], [6.66, 0.28, 9.37], [4.74, 7.75, 9.06], [6.64, 6.33, 9.96], [4.75, 13.8, 10.2], [6.65, 13.6, 10.53], [4.75, 6.22, 10.48], [6.65, 9.29, 10.56], [4.76, 2.05, 10.22], [6.73, 11.91, 11.26], [4.71, 4.56, 11.24], [4.74, 7.16, 11.97], [6.65, 14.48, 12.09], [4.75, 2.81, 11.84], [6.64, 10.31, 12.09], [4.76, 10.12, 12.44], [6.65, 2.56, 12.27], [4.74, 1.19, 13.27], [6.67, 8.66, 13.27], [4.78, 8.39, 13.38], [6.62, 0.92, 13.38], [4.5, 12.9, 13.84], [6.91, 5.43, 13.84], [4.78, 3.97, 13.93], [6.62, 11.44, 13.93], [4.7, 6.82, 14.61], [6.7, 14.29, 14.61], [4.8, 9.3, 15.18], [6.6, 1.83, 15.18], [4.72, 12.15, 15.86], [6.68, 4.68, 15.86], [5.01, 3.22, 15.95], [6.4, 10.69, 15.95], [4.72, 7.73, 16.4], [6.68, 0.26, 16.4], [4.76, 14.93, 16.51], [6.64, 7.46, 16.51], [4.74, 6.0, 17.38], [6.66, 13.47, 17.38], [4.75, 13.27, 17.75], [6.65, 5.8, 17.75], [4.75, 9.02, 17.76], [6.65, 1.55, 17.76], [4.84, 11.6, 18.54], [6.56, 4.13, 18.54], [6.65, 6.71, 19.31], [4.75, 14.18, 19.31], [6.65, 2.46, 19.33], [4.75, 9.93, 19.33], [6.66, 9.73, 19.69], [4.74, 2.26, 19.69], [6.64, 0.79, 20.56], [4.76, 8.26, 20.56], [6.68, 7.99, 20.67], [4.72, 0.52, 20.67], [6.4, 12.51, 21.13], [5.01, 5.04, 21.13], [6.68, 3.58, 21.22], [4.72, 11.05, 21.22], [6.6, 6.43, 21.9], [4.8, 13.9, 21.9], [6.7, 8.91, 22.47], [4.7, 1.44, 22.47], [6.62, 11.75, 23.15], [4.78, 4.28, 23.15], [6.91, 2.83, 23.24], [4.5, 10.3, 23.24], [6.62, 7.34, 23.69], [4.78, 14.81, 23.69], [6.65, 14.54, 23.88], [4.73, 7.11, 23.82], [6.62, 5.61, 24.7], [4.74, 13.09, 24.76], [6.62, 12.86, 25.12], [4.72, 5.38, 25.03], [6.67, 8.58, 25.09], [4.57, 1.16, 25.01], [6.64, 11.16, 25.82], [4.53, 3.72, 25.61], [4.71, 6.27, 26.72], [6.62, 13.66, 26.8], [4.61, 2.12, 26.65], [6.66, 9.5, 26.59], [4.74, 9.37, 27.09], [6.55, 1.67, 26.78], [4.61, 0.46, 27.72], [6.65, 7.97, 27.96], [4.7, 7.6, 27.94], [6.45, 0.1, 27.88], [6.4, 4.66, 28.52], [4.91, 3.25, 28.13], [4.65, 6.81, 29.62], [6.05, -0.23, 29.84], [6.58, 3.71, 30.4], [4.29, 3.41, 30.93], [6.09, 12.8, 49.33], [7.72, 9.07, 49.33], [0.67, 12.8, 49.33], [4.2, 10.93, 47.87], [0.4, 10.94, 47.87], [2.3, 10.92, 46.46], [6.1, 10.95, 46.46], [2.3, 9.07, 45.04], [6.1, 9.07, 45.07], [0.4, 9.06, 43.68], [0.4, 12.8, 43.68], [0.4, 7.2, 42.26], [0.4, 10.93, 42.26], [2.3, 10.93, 40.88], [6.1, 10.93, 40.88], [6.1, 12.8, 39.47], [6.1, 9.06, 39.47], [0.4, 9.06, 38.08], [0.4, 12.8, 38.08], [0.38, 7.21, 36.67], [0.4, 10.93, 36.61], [2.3, 10.9, 35.16], [6.09, 10.9, 35.19], [2.32, 8.97, 33.71], [6.02, 8.98, 33.73], [0.36, 8.67, 32.28], [0.39, 13.04, 32.7], [0.31, 10.86, 32.29], [6.09, 5.33, 49.33], [7.72, 1.6, 49.33], [0.67, 5.33, 49.33], [4.2, 3.46, 47.87], [0.4, 3.47, 47.87], [2.3, 3.45, 46.46], [6.1, 3.48, 46.46], [2.3, 1.6, 45.04], [6.1, 1.6, 45.07], [0.4, 1.59, 43.68], [0.4, 5.33, 43.68], [0.4, 14.67, 42.26], [0.4, 3.46, 42.26], [2.3, 3.46, 40.88], [6.1, 3.46, 40.88], [6.1, 5.33, 39.47], [6.1, 1.59, 39.47], [0.4, 1.59, 38.08], [0.4, 5.33, 38.08], [0.41, 14.66, 36.68], [0.4, 3.45, 36.67], [2.31, 3.43, 35.28], [6.09, 3.45, 35.31], [2.35, 1.55, 33.89], [6.11, 1.56, 33.93], [0.42, 1.69, 32.54], [0.41, 5.64, 32.54], [8.08, 3.73, 31.33], [2.29, 1.59, 49.33], [3.92, 12.8, 49.33], [4.47, 1.6, 49.33], [0.4, 14.67, 47.87], [4.2, 14.67, 47.87], [6.1, 14.65, 46.46], [2.3, 14.69, 46.46], [6.1, 12.8, 45.04], [2.3, 12.8, 45.07], [4.2, 12.8, 43.68], [4.2, 1.59, 43.68], [4.2, 10.93, 42.26], [4.2, 14.67, 42.26], [6.1, 14.67, 40.88], [2.3, 14.67, 40.88], [2.3, 1.59, 39.47], [2.3, 12.8, 39.47], [4.2, 12.8, 38.08], [4.2, 1.59, 38.08], [4.18, 10.91, 36.62], [4.19, 14.67, 36.7], [6.09, 14.66, 35.34], [2.32, 14.64, 35.3], [5.9, 12.85, 33.87], [2.53, 12.84, 33.8], [4.27, 12.68, 32.23], [4.27, 1.33, 32.47], [4.49, 14.53, 30.79], [2.29, 9.06, 49.33], [3.92, 5.33, 49.33], [4.47, 9.07, 49.33], [0.4, 7.2, 47.87], [4.2, 7.2, 47.87], [6.1, 7.18, 46.46], [2.3, 7.22, 46.46], [6.1, 5.33, 45.04], [2.3, 5.33, 45.07], [4.2, 5.33, 43.68], [4.2, 9.06, 43.68], [4.2, 3.46, 42.26], [4.2, 7.2, 42.26], [6.1, 7.19, 40.88], [2.3, 7.19, 40.88], [2.3, 9.06, 39.47], [2.3, 5.33, 39.47], [4.2, 5.33, 38.08], [4.2, 9.06, 38.08], [4.19, 3.46, 36.68], [4.19, 7.2, 36.68], [6.07, 7.24, 35.31], [2.3, 7.24, 35.31], [6.23, 5.35, 33.95], [2.19, 5.36, 33.95], [4.21, 5.33, 32.68], [4.18, 9.21, 32.26], [4.36, 7.17, 31.3]], "largest_force_eV_per_A": 0.058}, "notes_on_the_results": {"warnings": ["Bi₂Ti₄O₁₁'s bare levels, and so the dipole, are those of its partly filled plane, and may be far from a real surface's. So may the line-up, where the crystals hardly bond.", "AlP's bare levels, and so the dipole, are those of its partly filled plane, and may be far from a real surface's. So may the line-up, where the crystals hardly bond.", "The joined cell has rearranged, moving an atom of Bi in Bi₂Ti₄O₁₁ by 2.7 Å and an atom of Al in AlP by 1.2 Å, and another search could end elsewhere.", "The crystals have begun to react or mix, and the values include that. These atoms have lost at least half of their shortest bonds to their own crystal, and are bonded to the other: 2 O of Bi₂Ti₄O₁₁ (from Bi to Al).", "Alone, the slab of AlP has rearranged, moving an atom of Al by 1.2 Å. Its bare levels are that slab's, and the work is measured against it."]}, "run_times": ["structure search with the learned potential PET-MAD and D3 (316 atoms): 1,271 s on 16 vCPUs (AMD EPYC).", "r²SCAN+rVV10 potentials and edges of a bulk crystal in our DFT code, 2 runs (2 to 34 atoms): 12 to 15 s each on 16 vCPUs (AMD EPYC).", "HSE06 band edges of a bulk crystal in our DFT code (34 atoms): 14 s on 60 vCPUs (AMD EPYC).", "HSE06 band edges of a bulk crystal in our DFT code (2 atoms): 4 s on 16 vCPUs (AMD EPYC).", "r²SCAN+rVV10 relaxation of a slab in our DFT code, 6 runs (112 to 316 atoms): 43 to 3,516 s each on 16 vCPUs (AMD EPYC, Intel Xeon).", "r²SCAN+rVV10 single point of a slab in our DFT code, 2 runs (316 atoms): 273 to 299 s each on 60 vCPUs (Intel Xeon).", "r²SCAN+rVV10 single point of a slab in our DFT code, 3 runs (112 to 204 atoms): 54 to 428 s each on 16 vCPUs (Intel Xeon)."]}